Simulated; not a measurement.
{"material": "P-6m2 TaN(10-10) on Immm LiC(101)", "family": "metals on semiconductors and insulators", "design": {"substrate": "LiC", "film": "TaN P-6m2", "fit": 1}, "method": "One abrupt interface between two stoichiometric slabs in vacuum, at 0 K, with the film strained to the substrate. Indices are on the axes of each space group's standard setting. Each crystal was relaxed beforehand in r²SCAN+rVV10 in VASP. The learned potential PET-MAD ranked its faces and endings, and with D3 chose the arrangement, and but for magnetic metals and some other magnets set the film's thinning and inner displacements and each slab's far face, which DFT holds as they are. r²SCAN+rVV10 in our DFT code (PAW, 480 eV, dipole correction) relaxed up to 6 Å on each side of the interface, and the same atoms of each slab alone, for up to three pairs of endings. The values are those of the pair with the highest work of separation less the cost of its two cuts, which is the potential's less what the bare slabs gain in DFT. Band edges are those of the unstrained bulk crystals in HSE06, plus any spin–orbit shift from r²SCAN in VASP, lined up by the atoms' potentials in each slab's middle, and followed to the interface along any field there.", "check_against_measurements": {"summary": "The barriers were compared with published measurements on 249 pairs, whatever face was measured and with a pair's two barriers related by its measured gap, and were 0.45 eV off for electrons and 0.53 for holes (root mean square), with the largest misses on wide gaps. Their differences between two substrates under one metal beat predicting none, though for electrons only narrowly without the gaps of over 5 eV, but those between two metals on one substrate didn't: they were 0.44 eV off against 0.38, though 70% of those measured at 0.2 eV or more had the right sign. The works were compared with those of 62 pairs, mostly from liquid drops on ceramics or glass and then raised by 28% (the median by which the solid metals' calculated surface energies exceed their liquids' measured surface tensions), and were 0.76 J/m² too high on average, most of all on nitrides, SiC and diamond, and their differences were worse than predicting none (1.04 against 0.54 J/m²). The dipole is unchecked. Where two metals' barriers were calculated to differ by 0.65 eV or more, the measured difference was typically a third of that, so a ranking of metals is the calculation's, and may not hold in real contacts. The 25 electron barriers that were calculated at 0.6 eV or less, with 1.5 eV or more for holes, were 0.5 eV too low on average. About a fifth of the library was added after this comparison: most of its magnets, ordered alloys and semimetals, every crystal of over 24 atoms, and those with Pr, Nd or a noble gas. Eleven electron barriers with those metals, seven of them Cr's, were then 0.77 eV off, or 0.43 without Cr on BN, which was 2.2 eV too low. Three more were stopped unfinished.", "properties": {"electron barrier": {"bar": "missed, with an error in a change of substrate of 0.63 eV, against a bar of 0.40 and 1.31 for predicting no change", "least_change_taken_as_resolved": "0.65 eV"}, "hole barrier": {"bar": "missed, with an error in a change of substrate of 0.80 eV, against a bar of 0.40 and 1.71 for predicting no change", "least_change_taken_as_resolved": "0.8 eV"}}, "failed": {"a barrier's change between two metals on one substrate": "an error of 0.44 eV, against a bar of 0.40 and 0.38 for predicting no change", "work of separation": "an error in a change of 1.04 J/m², against a bar of 0.45 and 0.54 for predicting no change"}}, "known_limit": "Against measurements of liquid metals on crystals with a gap, this method's works of separation did worse than predicting no change. They are those of ideal, clean faces, and can be many times the measured ones, above all on diamond, SiC and nitrides. Our DFT code often warns that a k-mesh, which is shifted off Γ, lacks the crystal's symmetry. For 107 bulk crystals with that warning, the HSE06 gaps were within 0.1 eV of VASP's. Its effect on the slabs is untested.", "warnings": ["Nothing tests how far the two crystals would react in time, or whether this interface could be grown. Other faces, endings or oxygen contents can give very different values."], "substrate": {"formula": "LiC", "space_group": "Immm", "lattice_lengths_A": [3.582, 4.812, 5.329], "face": "(101)", "cells_in_the_ending": 1, "outer_planes_before_relaxing": "Li, C₂ at 0.7 Å, Li at 1.4 Å, Li at 3.0 Å", "on_the_relaxed_bare_face": "each element's outermost atom lies at a depth of 0.0 Å for Li and 0.5 Å for C", "hse06_gap_eV": 4.64, "r2scan_rvv10_gap_without_spin_orbit_coupling_eV": 3.68, "spin_orbit_coupling_included": false, "bare_ionisation_energy_eV": 6.39, "bare_electron_affinity_eV": 1.75}, "film": {"formula": "TaN", "space_group": "P-6m2", "lattice_lengths_A": [2.931, 2.931, 2.881], "face": "(10-10)", "cells_in_the_ending": 1, "outer_planes_before_relaxing": "N, Ta at 0.8 Å, N at 2.5 Å", "on_the_relaxed_bare_face": "each element's outermost atom lies at a depth of 0.0 Å for N and 0.6 Å for Ta", "note": "The lattice lengths are the unstrained crystal's, and the bare levels the strained film's.", "bare_work_function_eV": 5.35}, "fit": "9 cells of TaN(10-10) on 5 of LiC(101), with [1-21-6] along [10-1], in 77.2 Å² and 230 atoms; the film is strained by +3.4% and −1.7% in the plane and −0.4% along its normal", "values": {"electron_barrier_eV": 3.55, "hole_barrier_eV": 1.09, "work_of_separation_J_per_m2": 0.37, "shortest_distance_across_A": 2.37, "interface_dipole_eV": 0.05}, "standard_errors": {}, "definitions": {"electron_barrier_eV": "The substrate's conduction edge less the Fermi level.", "hole_barrier_eV": "The Fermi level less the substrate's valence edge.", "work_of_separation_J_per_m2": "The energy to part the interface into two relaxed slabs, with the film still strained.", "shortest_distance_across_A": "The shortest distance between an atom of the substrate and one of the film.", "interface_dipole_eV": "How far joining raises the film's levels against the substrate's, from where a common vacuum level puts them."}, "search": ["the learned potential PET-MAD, with D3's dispersion, relaxed 32 placings, and has a work of separation of 0.47 J/m² for this one", "LiC ends, before relaxing and in one cell of its face, in Li, C₂ at 0.7 Å, Li at 1.4 Å, Li at 3.0 Å", "TaN ends, before relaxing and in one cell of its face, in N, Ta at 0.8 Å, N at 2.5 Å"], "other_endings": [], "bonding": "shortest distance across 2.37 Å (N–Li, the film's atom first); contacts within 1.17 times their covalent radii and 0.7 Å of both atoms' shortest: Ta–Li 1.3 per nm² at 3.35 Å", "structure": {"cell_A": [[-5.138, 3.851, 0.0], [-9.784, -7.701, 0.0], [0.0, 0.0, 46.08]], "symbols": "Li C C Li Li C C Li Li C C Li Li C C Li Li C C Li Li C C Li Li C C Li Li C C Li Li C C Li Li C C Li Li C C Li Li C C Li Li C C Li Li C C Li Li C C Li Li C C Li Li C C Li Li C C Li Li C C Li Li C C Li Li C C Li Li C C Li Li C C Li Li C C Li Li C C Li Li C C Li Li C C Li Li C C Li Li C C Li Li C C Li Li C C Li Li C C Li Li C C Li Li C C Li Li C C Li Ta N Ta N Ta N Ta N Ta N Ta N Ta N Ta N Ta N Ta N Ta N Ta N Ta N Ta N Ta N Ta N Ta N Ta N Ta N Ta N Ta N Ta N Ta N Ta N Ta N Ta N Ta N Ta N Ta N Ta N Ta N Ta N Ta N Ta N Ta N Ta N Ta N Ta N Ta N Ta N Ta N Ta N Ta N Ta N Ta N", "substrate_atoms": 140, "positions_from_the_learned_potential_A": [[-10.43, -1.2, 6.99], [-9.14, -2.95, 7.51], [-8.39, -1.95, 7.51], [-7.06, -3.72, 8.22], [-8.91, -2.35, 9.77], [-8.69, -0.28, 10.5], [-10.82, -3.13, 10.5], [-10.6, -1.07, 11.21], [-7.31, -3.54, 12.75], [-11.1, -1.48, 13.46], [-10.35, -0.48, 13.46], [-9.0, -2.27, 14.17], [-10.85, -0.89, 15.72], [-9.5, -2.68, 16.43], [-8.75, -1.68, 16.43], [-7.4, -3.47, 17.14], [-9.25, -2.09, 18.69], [-9.03, -0.03, 19.4], [-11.16, -2.88, 19.4], [-10.94, -0.82, 20.11], [-7.65, -3.29, 21.67], [-11.45, -1.22, 22.34], [-5.55, -4.08, 22.35], [-9.35, -2.01, 23.1], [-6.08, -4.47, 24.65], [-9.9, -2.42, 25.35], [-9.12, -1.45, 25.26], [-7.89, -3.27, 26.09], [-6.42, -1.2, 6.99], [-5.12, -2.95, 7.51], [-4.37, -1.95, 7.51], [-8.19, 0.13, 8.22], [-4.89, -2.35, 9.77], [-4.68, -0.28, 10.5], [-6.81, -3.13, 10.5], [-6.59, -1.07, 11.21], [-8.43, 0.31, 12.75], [-7.09, -1.48, 13.46], [-6.34, -0.48, 13.46], [-4.99, -2.27, 14.17], [-6.84, -0.89, 15.72], [-5.49, -2.68, 16.43], [-4.74, -1.68, 16.43], [-8.53, 0.38, 17.14], [-5.24, -2.09, 18.69], [-5.02, -0.03, 19.4], [-7.15, -2.88, 19.4], [-6.93, -0.82, 20.11], [-8.77, 0.55, 21.68], [-7.42, -1.23, 22.35], [-6.66, -0.24, 22.35], [-5.32, -2.01, 23.12], [-7.14, -0.68, 24.68], [-5.81, -2.39, 25.29], [-5.07, -1.39, 25.39], [-8.92, 0.66, 25.78], [-2.41, -1.2, 6.99], [-6.25, 0.9, 7.51], [-5.5, 1.9, 7.51], [-4.18, 0.13, 8.22], [-6.02, 1.5, 9.77], [-0.66, -0.28, 10.5], [-7.94, 0.72, 10.5], [-2.58, -1.07, 11.21], [-4.42, 0.31, 12.75], [-3.08, -1.48, 13.46], [-2.32, -0.48, 13.46], [-6.12, 1.58, 14.17], [-2.82, -0.89, 15.72], [-6.61, 1.17, 16.43], [-5.86, 2.17, 16.43], [-4.52, 0.38, 17.14], [-6.36, 1.76, 18.69], [-1.0, -0.03, 19.4], [-8.28, 0.97, 19.4], [-2.92, -0.82, 20.11], [-4.74, 0.54, 21.68], [-3.4, -1.24, 22.37], [-2.64, -0.25, 22.36], [-6.43, 1.81, 23.12], [-3.1, -0.67, 24.71], [-6.94, 1.42, 25.3], [-6.1, 2.33, 25.36], [-4.69, 0.76, 26.12], [-13.32, -5.05, 6.99], [-2.24, 0.9, 7.51], [-11.27, -5.8, 7.51], [-9.95, -7.57, 8.22], [-2.01, 1.5, 9.77], [-11.57, -4.13, 10.5], [-3.93, 0.72, 10.5], [-13.48, -4.92, 11.21], [-0.41, 0.31, 12.75], [-4.2, 2.37, 13.46], [-13.23, -4.33, 13.46], [-2.1, 1.58, 14.17], [-13.73, -4.74, 15.72], [-2.6, 1.17, 16.43], [-11.64, -5.53, 16.43], [-10.29, -7.32, 17.14], [-2.35, 1.76, 18.69], [-11.91, -3.88, 19.4], [-4.27, 0.97, 19.4], [-13.83, -4.67, 20.11], [-0.74, 0.56, 21.67], [-4.52, 2.61, 22.36], [-13.58, -4.07, 22.37], [-2.43, 1.81, 23.12], [-14.02, -4.48, 24.66], [-2.78, 1.36, 25.32], [-12.03, -5.21, 25.34], [-0.76, 0.53, 26.15], [-9.31, -5.05, 6.99], [-13.15, -2.95, 7.51], [-12.4, -1.95, 7.51], [-11.07, -3.72, 8.22], [-12.92, -2.35, 9.77], [-7.56, -4.13, 10.5], [-9.7, -6.98, 10.5], [-9.47, -4.92, 11.21], [-11.32, -3.54, 12.75], [-9.97, -5.33, 13.46], [-9.22, -4.33, 13.46], [-7.88, -6.12, 14.17], [-9.72, -4.74, 15.72], [-8.37, -6.53, 16.43], [-7.62, -5.53, 16.43], [-11.41, -3.47, 17.14], [-8.12, -5.94, 18.69], [-7.9, -3.88, 19.4], [-10.04, -6.73, 19.4], [-9.82, -4.67, 20.11], [-11.67, -3.29, 21.67], [-10.33, -5.07, 22.35], [-9.58, -4.07, 22.35], [-8.23, -5.85, 23.09], [-10.12, -4.47, 24.68], [-8.77, -6.23, 25.34], [-8.01, -5.25, 25.25], [-11.89, -3.12, 26.11], [-8.86, 0.65, 39.09], [-6.89, 0.01, 38.29], [-7.49, 1.29, 36.6], [-5.52, 0.65, 35.76], [-8.87, 0.65, 34.08], [-6.89, 0.01, 33.24], [-7.49, 1.3, 31.55], [-5.52, 0.65, 30.72], [-6.15, 1.93, 28.92], [-6.91, -0.0, 28.38], [-6.47, -4.48, 39.09], [-9.63, -1.27, 38.29], [-5.1, -3.84, 36.6], [-8.27, -0.63, 35.76], [-6.47, -4.48, 34.08], [-9.64, -1.27, 33.24], [-5.1, -3.84, 31.56], [-8.26, -0.63, 30.76], [-8.87, 0.65, 29.02], [-9.63, -1.26, 28.41], [-9.21, -5.77, 39.09], [-12.38, -2.56, 38.29], [-7.84, -5.13, 36.6], [-11.01, -1.92, 35.76], [-9.22, -5.77, 34.08], [-12.38, -2.56, 33.24], [-7.84, -5.13, 31.54], [-11.01, -1.93, 30.73], [-6.45, -4.48, 28.98], [-12.35, -2.58, 28.32], [-2.17, 0.65, 39.09], [-0.2, 0.01, 38.29], [-10.59, -6.41, 36.6], [-13.76, -3.2, 35.76], [-2.18, 0.65, 34.08], [-0.21, 0.01, 33.24], [-10.59, -6.41, 31.54], [-13.76, -3.2, 30.7], [-9.22, -5.76, 28.92], [-0.23, 0.02, 28.31], [-4.92, -0.63, 39.09], [-2.95, -1.27, 38.29], [-3.55, 0.01, 36.6], [-1.58, -0.63, 35.76], [-4.92, -0.63, 34.08], [-2.95, -1.27, 33.24], [-3.55, 0.01, 31.55], [-1.58, -0.63, 30.72], [-2.2, 0.64, 28.96], [-2.97, -1.28, 28.38], [-7.66, -1.92, 39.09], [-5.69, -2.56, 38.29], [-6.29, -1.27, 36.6], [-4.32, -1.92, 35.76], [-7.67, -1.92, 34.08], [-5.7, -2.56, 33.24], [-6.29, -1.27, 31.56], [-4.33, -1.91, 30.75], [-4.94, -0.65, 28.96], [-5.7, -2.58, 28.41], [-10.41, -3.2, 39.09], [-8.44, -3.84, 38.29], [-9.04, -2.56, 36.6], [-7.07, -3.2, 35.76], [-10.41, -3.2, 34.08], [-8.44, -3.84, 33.24], [-9.04, -2.56, 31.55], [-7.07, -3.21, 30.74], [-7.66, -1.91, 29.0], [-8.4, -3.82, 28.32], [-13.15, -4.48, 39.09], [-11.18, -5.13, 38.29], [-11.78, -3.84, 36.6], [-9.82, -4.48, 35.76], [-13.16, -4.48, 34.08], [-11.19, -5.12, 33.24], [-11.79, -3.85, 31.54], [-9.81, -4.49, 30.71], [-10.39, -3.19, 28.96], [-11.18, -5.13, 28.36], [-6.11, 1.93, 39.09], [-4.14, 1.29, 38.29], [-4.74, 2.58, 36.6], [-2.78, 1.93, 35.76], [-6.12, 1.93, 34.08], [-4.15, 1.29, 33.24], [-4.75, 2.58, 31.53], [-2.78, 1.93, 30.71], [-13.15, -4.49, 28.94], [-4.18, 1.27, 28.32]], "relaxed_positions_A": [[-10.43, -1.2, 6.99], [-9.14, -2.95, 7.51], [-8.39, -1.95, 7.51], [-7.06, -3.72, 8.22], [-8.91, -2.35, 9.77], [-8.69, -0.28, 10.5], [-10.82, -3.13, 10.5], [-10.6, -1.07, 11.21], [-7.31, -3.54, 12.75], [-11.1, -1.48, 13.46], [-10.35, -0.48, 13.46], [-9.0, -2.27, 14.17], [-10.85, -0.89, 15.72], [-9.5, -2.68, 16.43], [-8.75, -1.68, 16.43], [-7.4, -3.47, 17.14], [-9.25, -2.09, 18.69], [-9.03, -0.03, 19.4], [-11.16, -2.88, 19.4], [-10.94, -0.82, 20.11], [-7.66, -3.28, 21.67], [-11.45, -1.22, 22.36], [-5.55, -4.07, 22.37], [-9.35, -2.01, 23.09], [-6.08, -4.47, 24.62], [-9.9, -2.4, 25.4], [-9.1, -1.45, 25.28], [-7.86, -3.24, 25.98], [-6.42, -1.2, 6.99], [-5.12, -2.95, 7.51], [-4.37, -1.95, 7.51], [-8.19, 0.13, 8.22], [-4.89, -2.35, 9.77], [-4.68, -0.28, 10.5], [-6.81, -3.13, 10.5], [-6.59, -1.07, 11.21], [-8.43, 0.31, 12.75], [-7.09, -1.48, 13.46], [-6.34, -0.48, 13.46], [-4.99, -2.27, 14.17], [-6.84, -0.89, 15.72], [-5.49, -2.68, 16.43], [-4.74, -1.68, 16.43], [-8.53, 0.38, 17.14], [-5.24, -2.09, 18.69], [-5.02, -0.03, 19.4], [-7.15, -2.88, 19.4], [-6.93, -0.82, 20.11], [-8.77, 0.56, 21.67], [-7.42, -1.23, 22.36], [-6.67, -0.23, 22.37], [-5.33, -2.01, 23.09], [-7.13, -0.68, 24.65], [-5.82, -2.39, 25.32], [-5.08, -1.39, 25.44], [-8.91, 0.65, 25.67], [-2.41, -1.2, 6.99], [-6.25, 0.9, 7.51], [-5.5, 1.9, 7.51], [-4.18, 0.13, 8.22], [-6.02, 1.5, 9.77], [-0.66, -0.28, 10.5], [-7.94, 0.72, 10.5], [-2.58, -1.07, 11.21], [-4.42, 0.31, 12.75], [-3.08, -1.48, 13.46], [-2.32, -0.48, 13.46], [-6.12, 1.58, 14.17], [-2.82, -0.89, 15.72], [-6.61, 1.17, 16.43], [-5.86, 2.17, 16.43], [-4.52, 0.38, 17.14], [-6.36, 1.76, 18.69], [-1.0, -0.03, 19.4], [-8.28, 0.97, 19.4], [-2.92, -0.82, 20.11], [-4.75, 0.56, 21.68], [-3.4, -1.24, 22.4], [-2.65, -0.24, 22.39], [-6.43, 1.82, 23.11], [-3.1, -0.65, 24.7], [-6.93, 1.41, 25.34], [-6.12, 2.36, 25.39], [-4.74, 0.73, 26.06], [-13.32, -5.05, 6.99], [-2.24, 0.9, 7.51], [-11.27, -5.8, 7.51], [-9.95, -7.57, 8.22], [-2.01, 1.5, 9.77], [-11.57, -4.13, 10.5], [-3.93, 0.72, 10.5], [-13.48, -4.92, 11.21], [-0.41, 0.31, 12.75], [-4.2, 2.37, 13.46], [-13.23, -4.33, 13.46], [-2.1, 1.58, 14.17], [-13.73, -4.74, 15.72], [-2.6, 1.17, 16.43], [-11.64, -5.53, 16.43], [-10.29, -7.32, 17.14], [-2.35, 1.76, 18.69], [-11.91, -3.88, 19.4], [-4.27, 0.97, 19.4], [-13.83, -4.67, 20.11], [-0.75, 0.56, 21.68], [-4.53, 2.61, 22.38], [-13.58, -4.08, 22.38], [-2.43, 1.82, 23.11], [-14.04, -4.49, 24.64], [-2.81, 1.37, 25.37], [-12.01, -5.22, 25.39], [-0.77, 0.55, 26.08], [-9.31, -5.05, 6.99], [-13.15, -2.95, 7.51], [-12.4, -1.95, 7.51], [-11.07, -3.72, 8.22], [-12.92, -2.35, 9.77], [-7.56, -4.13, 10.5], [-9.7, -6.98, 10.5], [-9.47, -4.92, 11.21], [-11.32, -3.54, 12.75], [-9.97, -5.33, 13.46], [-9.22, -4.33, 13.46], [-7.88, -6.12, 14.17], [-9.72, -4.74, 15.72], [-8.37, -6.53, 16.43], [-7.62, -5.53, 16.43], [-11.41, -3.47, 17.14], [-8.12, -5.94, 18.69], [-7.9, -3.88, 19.4], [-10.04, -6.73, 19.4], [-9.82, -4.67, 20.11], [-11.67, -3.28, 21.67], [-10.32, -5.07, 22.37], [-9.58, -4.07, 22.37], [-8.24, -5.86, 23.09], [-10.11, -4.47, 24.67], [-8.77, -6.24, 25.36], [-8.01, -5.26, 25.31], [-11.88, -3.12, 26.04], [-8.86, 0.65, 39.09], [-6.89, 0.01, 38.29], [-7.49, 1.29, 36.6], [-5.52, 0.65, 35.76], [-8.87, 0.65, 34.07], [-6.89, 0.01, 33.24], [-7.49, 1.29, 31.55], [-5.52, 0.65, 30.71], [-6.13, 1.93, 28.94], [-6.91, -0.01, 28.41], [-6.47, -4.49, 39.09], [-9.64, -1.28, 38.29], [-5.1, -3.85, 36.6], [-8.27, -0.64, 35.76], [-6.48, -4.49, 34.07], [-9.64, -1.28, 33.24], [-5.1, -3.85, 31.56], [-8.26, -0.63, 30.75], [-8.86, 0.64, 29.02], [-9.63, -1.26, 28.45], [-9.21, -5.77, 39.09], [-12.38, -2.56, 38.29], [-7.84, -5.13, 36.6], [-11.01, -1.92, 35.76], [-9.22, -5.77, 34.07], [-12.38, -2.56, 33.24], [-7.85, -5.13, 31.54], [-11.02, -1.93, 30.73], [-6.47, -4.49, 28.99], [-12.35, -2.58, 28.35], [-2.17, 0.65, 39.09], [-0.2, 0.01, 38.29], [-10.59, -6.41, 36.6], [-13.76, -3.2, 35.76], [-2.18, 0.65, 34.07], [-0.21, 0.01, 33.24], [-10.59, -6.41, 31.53], [-13.76, -3.21, 30.69], [-9.22, -5.76, 28.94], [-0.23, 0.02, 28.33], [-4.92, -0.64, 39.09], [-2.95, -1.28, 38.29], [-3.55, 0.0, 36.6], [-1.58, -0.64, 35.76], [-4.93, -0.64, 34.07], [-2.95, -1.28, 33.24], [-3.55, 0.01, 31.54], [-1.58, -0.63, 30.7], [-2.19, 0.64, 28.96], [-2.97, -1.29, 28.4], [-7.66, -1.92, 39.09], [-5.69, -2.56, 38.29], [-6.29, -1.28, 36.6], [-4.33, -1.92, 35.76], [-7.67, -1.92, 34.07], [-5.7, -2.56, 33.24], [-6.3, -1.28, 31.56], [-4.32, -1.91, 30.74], [-4.92, -0.65, 28.98], [-5.7, -2.58, 28.46], [-10.41, -3.2, 39.09], [-8.44, -3.85, 38.29], [-9.04, -2.56, 36.6], [-7.07, -3.2, 35.76], [-10.42, -3.2, 34.07], [-8.44, -3.84, 33.24], [-9.04, -2.57, 31.56], [-7.08, -3.21, 30.74], [-7.67, -1.91, 29.0], [-8.42, -3.82, 28.36], [-13.15, -4.49, 39.09], [-11.18, -5.13, 38.29], [-11.78, -3.85, 36.6], [-9.82, -4.49, 35.76], [-13.16, -4.49, 34.07], [-11.19, -5.13, 33.24], [-11.79, -3.85, 31.54], [-9.81, -4.49, 30.71], [-10.41, -3.2, 28.97], [-11.17, -5.12, 28.4], [-6.12, 1.93, 39.09], [-4.15, 1.29, 38.29], [-4.75, 2.57, 36.6], [-2.78, 1.93, 35.76], [-6.12, 1.93, 34.07], [-4.15, 1.29, 33.24], [-4.75, 2.57, 31.53], [-2.79, 1.93, 30.7], [-13.16, -4.49, 28.95], [-4.18, 1.27, 28.35]], "largest_force_eV_per_A": 0.074}, "run_times": ["structure search with the learned potential PET-MAD and D3 (230 atoms): 727 s on 16 vCPUs (AMD EPYC).", "r²SCAN+rVV10 potentials and edges of a bulk crystal in our DFT code (4 atoms): 5 s on 16 vCPUs (AMD EPYC).", "HSE06 band edges of a bulk crystal in our DFT code (4 atoms): 4 s on 16 vCPUs (AMD EPYC).", "r²SCAN+rVV10 relaxation of a slab in our DFT code, 3 runs (90 to 230 atoms): 72 to 731 s each on 16 vCPUs (AMD EPYC, Intel Xeon).", "r²SCAN+rVV10 single point of a slab in our DFT code (230 atoms): 214 s on 60 vCPUs (Intel Xeon).", "r²SCAN+rVV10 single point of a slab in our DFT code, 2 runs (90 to 140 atoms): 111 to 112 s each on 16 vCPUs (AMD EPYC, Intel Xeon)."]}